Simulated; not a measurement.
{"formula": "Ba3P2O", "space_group": "Pbam", "property": "band gap", "method": {"name": "HSE06, without phonons or spin–orbit coupling, but for the values that name the coupling", "program": "dft", "known_error": "In our tests on 150 semiconductors to which it gave 1 to 4 eV, HSE06 missed the measured gap by 0.3 eV on average, and was up to about 1 eV too narrow in ionic ones."}, "structure": {"cell": {"a": 11.266, "b": 11.322, "c": 5}, "sites": [["Ba", "4g", 0.016, 0.1792, 0], ["Ba", "4g", 0.179, 0.505, 0], ["Ba", "4h", 0.2308, 0.756, 0.5], ["P", "4h", 0.0157, 0.4023, 0.5], ["P", "4h", 0.0985, 1.0133, 0.5], ["O", "4g", 0.2461, 0.2287, 0]], "relaxed_in": "r²SCAN+rVV10", "starting_structure": "a guess, made by putting other elements into another crystal's structure, and relaxing or resizing it with learned potentials"}, "values": {"band_gap_eV": 1.05, "gap_type": "direct", "valence_top_at": "Γ", "conduction_bottom_at": "Γ", "least_direct_gap_eV": 1.05, "band_gap_with_spin_orbit_eV": 1.05}, "ground_state": {"method": "r²SCAN+rVV10", "program": "dft", "energy_above_hull_meV_per_atom": 0, "band_gap_eV": 0.72, "magnetic_order": "none"}, "notes_on_the_results": {"notes": ["Spin–orbit coupling doesn't change the gap in r²SCAN on this structure, and so is taken not to change HSE06's."]}, "run_times": {"this_property": ["HSE06 single point with band energies (24 atoms, 45 k-points, bands at 4 k-points): 52 s on 32 vCPUs (AMD EPYC).", "r²SCAN single point (24 atoms, 16 k-points): 14 s on 4 vCPUs (AMD EPYC).", "r²SCAN single point (24 atoms, 72 k-points): 12 s on 16 vCPUs (AMD EPYC).", "r²SCAN single point with band energies (24 atoms, 32 k-points, bands at 64 k-points): 22 s on 16 vCPUs (AMD EPYC).", "r²SCAN single point with band energies (24 atoms, 32 k-points, bands at 4 k-points): 29 s on 4 vCPUs (AMD EPYC).", "r²SCAN+SOC single point with band energies (24 atoms, 24 k-points, with a search for the band edges over many further k-points): 39 s on 16 vCPUs (AMD EPYC).", "Together these used 50 vCPU-minutes.", "Of these, the runs added for a study of the band edges with spin–orbit coupling (methods run: r²SCAN, r²SCAN+SOC) used 22 vCPU-minutes.", "A calculation may also rest on runs that weren't added for it."]}}